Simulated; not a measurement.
{"reaction": "MoCl4 + CH3CH(CH3)OH → Mo(CH3CH(CH3)O)Cl3 + HCl", "what": "Protolysis in the gas: the CH3CH(CH3)O of CH3CH(CH3)OH takes the place of Cl on Mo, and that leaves with its H.", "abbreviations": {"CH3CH(CH3)O": "isopropoxide"}, "about": "One reaction of two uncharged molecules in the gas. The first is a precursor for atomic layer or chemical vapour deposition, a fragment of one or the product of its earlier exchanges, and the other a co-reactant, etchant, by-product or radical that it may meet. Such reactions run where doses overlap, and are only analogues of those on a surface. The reaction was listed by rule, so the same pair may react faster in another way, and its molecules may never have been made. Each is taken as a monomer, though some, such as BH3 and many of Al's, dimerise. Formulas show which atoms are joined, and no multiple bonds.", "method": {"program": "PySCF 2.15.1, in Gaussian basis sets with density fitting. Elements beyond Kr have scalar-relativistic core potentials, and lighter ones no relativity.", "search": "The learned potential OrbMol-v2 searched each molecule's shapes, conformers and spins. It sought the path from random guesses with the bonds half made, and by drawing the free molecules together, and followed each saddle down on both sides. Isomers of one complex are taken to interconvert freely.", "structures": "The lowest few forms of each molecule and the lowest path's saddles were relaxed in ωB97X-D3(BJ), in def2-TZVP with def2-SVP on C and H. So were that path's intermediates, and the reactants' complex and the deepest one where the potential binds them by over 34 kJ/mol, in one whole spin. That functional also gave the harmonic vibrations (by finite differences), the dipoles, the Mayer bond orders and the Hirshfeld charges, whose free atoms are spherical, spin-restricted Hartree–Fock ones.", "energies": "Single points on those structures in def2-TZVPD, with no counterpoise correction. ωB97M-V is the main method, and each molecule has the spin that is lowest in it. Open shells are unrestricted, and so is a singlet saddle, pair's complex or molecule with a partly filled d shell, where ωB97X-D3(BJ) finds that lower. Those states were tested for stability only in that functional, from which the others start. The d⁰ molecules of Cr, Ru and Os were tested too, unless a doubt says otherwise, but are taken as open shells only where all four functionals prefer that by 8 kJ/mol or more, since exact exchange favours it. Other singlet molecules are restricted and untested. r²SCAN has no exact exchange, and usually puts barriers too low. Spin–orbit coupling is left out, but for the levels of free O, OH and halogen atoms, which are from separate first-order PBE0 runs in our DFT code.", "thermal_terms": "Ideal gases at 1 bar, of rigid rotors with unscaled harmonic vibrations, each in one conformer. The entropy of modes under about 100 cm⁻¹ is damped by Grimme's formula. All the methods share these terms.", "rates": "Transition-state theory from the free reactants over each saddle, with Eckart's tunnelling. That is in series with their meeting, as hard spheres 5 Å across, and with the products' parting, by detailed balance with such a meeting (or for a single product, with its falling apart at kT/h). They're forward rates, in the limit of high pressure, with any complex in a steady state. An error of 10 kJ/mol changes one eightfold at 300 °C. The shared entropies' error can be tenfold too, and isn't in the spread."}, "known_errors": ["Against measurements on small molecules, ωB97M-V missed three of our five marks. Its reaction enthalpies are off by 7 kJ/mol on average (8%) in 27 cases with no transition metal, which passed, and by 20 (24%) in 14 with one, which missed. Its 16 rates of abstraction are off threefold on average, which passed. Its 12 other rates are off twentyfold, and their changes between like cases by 106%, which missed. The worst are its only two of transition metals: Ti(NMe2)4 with NH3 is ten million times too slow, for no known reason, and Fe(CO)4 with H2, which changes spin, 20,000 times too fast. Its 20 activation energies are off by 7 kJ/mol (42%), which missed. In that order CCSD(T), which lacks that Ti case, is off by 6%, 16%, elevenfold, eightfold and 21%. Four more cases have no calculated rate. Nearly all the rates are of silanes and germanes, and none is of Mo, W, Ru, Rh or Ir, nor of an exchange between centres, a silylation, an addition to an oxo or a transfer of O.", "In 47 random cases with a rate, most of them small, a separate search from other random starts gave one over ten times higher in 1 (2%), by 300,000 times, and over ten times lower in 2.", "DFT refines only the potential's lowest saddle for a stage, unless that fails. "], "molecules": {"MoCl4": {"spin": "triplet", "other_spins_over_it_kJ_mol": {"singlet, as one determinant that mixes spins (⟨S²⟩ is 1.00 in ωB97M-V), so the pure spin's gap can be twice this": {"ωB97M-V": 33.9, "PW6B95-D3(BJ)": 32.3, "PBE0-D3(BJ)": 35.2, "r²SCAN-D4": 42.2}}, "reacting_bonds": ["Mo–Cl 2.22 Å, order 1.12"], "charges_e": ["Mo +0.61"], "dipole_D": 0.01, "symmetry_number": 12}, "CH3CH(CH3)OH": {"spin": "singlet", "reacting_bonds": ["H–O 0.96 Å, order 0.98"], "dipole_D": 1.7, "symmetry_number": 1}, "Mo(CH3CH(CH3)O)Cl3": {"spin": "triplet", "other_spins_over_it_kJ_mol": {"singlet, as one determinant that mixes spins (⟨S²⟩ is 1.00 in ωB97M-V), so the pure spin's gap can be twice this": {"ωB97M-V": 33.9, "PW6B95-D3(BJ)": 31.9, "PBE0-D3(BJ)": 34.5, "r²SCAN-D4": 41.1}}, "reacting_bonds": ["Mo–O 1.83 Å, order 1.07"], "charges_e": ["Mo +0.66"], "dipole_D": 4.53, "symmetry_number": 1}, "HCl": {"spin": "singlet", "reacting_bonds": ["H–Cl 1.28 Å, order 0.99"], "dipole_D": 1.26, "symmetry_number": 1}}, "reaction_enthalpy_at_298_K_kJ_mol": {"ωB97M-V": -0.3, "PW6B95-D3(BJ)": 5.3, "PBE0-D3(BJ)": 6.6, "r²SCAN-D4": 4.4, "range": "6.9 kJ/mol, of values near zero", "signs": "too near zero to tell"}, "of_which_zero_point_kJ_mol": -10.6, "reaction_entropy_at_298_K_J_mol_K": -16.0, "ωB97M-V_reaction_free_energy_at_1_bar_kJ_mol": {"100 °C": 6.3, "200 °C": 8.7, "300 °C": 11.1, "400 °C": 13.4}, "paths": [{"whole_spin": "triplet", "tries": 176, "path": "The lowest found. A lower one may exist.", "stages": [{"saddle_between": "the reactants' complex and the products' complex, by descents on the potential, whose saddle is like this one", "imaginary_mode_cm-1": "805i", "enthalpy_over_the_free_reactants_at_298_K_kJ_mol": {"ωB97M-V": -14.7, "PW6B95-D3(BJ)": -6.9, "PBE0-D3(BJ)": -15.4, "r²SCAN-D4": -19.5, "range": "12.6 kJ/mol, 89% of their mean size", "signs": "agree"}, "of_which_zero_point_kJ_mol": -9.8, "entropy_at_298_K_J_mol_K": -171.3, "parting": ["Mo–Cl 2.60 Å, order 0.51", "H–O 1.33 Å, order 0.28"], "forming": ["Mo–O 1.92 Å, order 0.77", "H–Cl 1.46 Å, order 0.63"], "charge_on_the_first_reactants_atoms_e": -0.11, "spin_on_them": 1.95, "structure_Å": "Mo 0.00 0.00 0.00; Cl 0.90 1.18 -1.73; Cl -0.80 -0.77 2.36; Cl 1.35 -1.77 -0.17; Cl -2.06 -0.18 -0.83; C 0.76 3.39 2.51; H 0.90 2.86 3.47; H 1.35 4.31 2.53; H -0.30 3.66 2.40; C 1.21 2.51 1.35; H 1.05 3.03 0.39; C 2.66 2.05 1.45; H 2.93 1.42 0.59; H 2.82 1.48 2.38; H 3.33 2.92 1.46; O 0.35 1.34 1.32; H -0.15 0.54 2.26"}], "lowest_complexes_found": [{"what": "the reactants' complex", "enthalpy_over_the_free_reactants_at_298_K_kJ_mol": {"ωB97M-V": -86.0, "PW6B95-D3(BJ)": -78.2, "PBE0-D3(BJ)": -78.4, "r²SCAN-D4": -77.2, "range": "8.8 kJ/mol, 11% of their mean size", "signs": "agree"}, "entropy_at_298_K_J_mol_K": -165.3, "parting": ["Mo–Cl 2.26 Å, order 1.01", "H–O 0.97 Å, order 0.94"], "forming": ["Mo–O 2.22 Å, order 0.25", "H–Cl 2.68 Å, order 0.00"], "charge_on_the_first_reactants_atoms_e": -0.2, "spin_on_them": 1.96}]}], "rates": {"°C": [100, 200, 300, 400], "log10_rate_constant_cm3_per_molecule_and_s": {"ωB97M-V": [-13.4, -13.7, -13.8, -13.9], "PW6B95-D3(BJ)": [-14.5, -14.5, -14.5, -14.5], "PBE0-D3(BJ)": [-13.3, -13.6, -13.8, -13.8], "r²SCAN-D4": [-12.7, -13.1, -13.4, -13.5], "range": [1.8, 1.4, 1.1, 1.0]}, "ωB97M-V_log10_chance_per_collision": [-3.9, -4.2, -4.4, -4.5], "ωB97M-V_limited_at_300_°C_by": "a saddle", "ωB97M-V_tunnelling_factor_at_the_highest_saddle": [1.0, 1.0, 1.0, 1.0]}, "doubts": ["Some of these results are doubtful; see the notes after them."], "notes_on_the_results": {"doubts": ["Its highest saddle lies below the free reactants in electronic energy, where transition-state theory overstates the rate. No barrier was sought on the way into the complex before it."]}, "run_times": ["search over shapes, conformers and spins, with the learned potential OrbMol-v2, 4 runs (2 to 15 atoms): 10 to 97 s each on 4 vCPUs (AMD EPYC).", "ωB97X-D3(BJ) relaxations and vibrations, and single points in four functionals, in PySCF, 2 runs (5 to 15 atoms): 1,090 to 3,956 s each on 16 vCPUs (AMD EPYC).", "ωB97X-D3(BJ) relaxations and vibrations, and single points in four functionals, in PySCF, 2 runs (2 to 12 atoms): 8 to 201 s each on 4 vCPUs (AMD EPYC).", "search for a reaction's path, with the learned potential OrbMol-v2, 2 runs (17 atoms): 292 to 334 s each on 16 vCPUs (Intel Xeon).", "ωB97X-D3(BJ) saddle search and vibrations, and single points in four functionals, in PySCF (17 atoms): 1,872 s on 16 vCPUs (Intel Xeon).", "ωB97X-D3(BJ) relaxation of a complex, its vibrations, and single points in four functionals, in PySCF (17 atoms): 2,069 s on 16 vCPUs (AMD EPYC)."]}